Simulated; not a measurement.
{"formula": "Lu2Sc3S6", "space_group": "C2/m", "property": "plasma frequency and Fermi velocity", "method": {"name": "r²SCAN", "program": "The DFT code and BoltzTraP2 26.3.1", "known_error": "In our tests on 28 metals, its plasma frequencies missed the measured ones by 13% in the median and were mostly too high, most of all in the magnets Fe and FeSn, at 1.7 and 2.6 times the measured."}, "notes": ["BoltzTraP2 interpolated the bands from 1957 irreducible k-points. The sums over the Fermi surface are at 300 K, without spin–orbit coupling. The plasma frequency is Drude's, unscreened. All electrons are taken to have one mean free path λ, which isn't calculated. Correlations that make electrons heavier are left out."], "values": {"plasma_frequency_eV": 4.26, "rms_fermi_velocity_1e5_m_per_s": 5.77, "resistivity_times_mean_free_path_1e-16_ohm_m2": 16.4, "lowest_plasma_frequency_eV": 3.92, "highest_plasma_frequency_eV": 4.53, "resistivity_times_mean_free_path_along_best_axis_1e-16_ohm_m2": 14.4, "resistivity_times_mean_free_path_along_worst_axis_1e-16_ohm_m2": 19.1}, "structure": {"cell": {"a": 6.433, "b": 11.117, "c": 6.487, "beta": 109.3}, "sites": [["Lu", "4g", 0, 0.1661, 0], ["Sc", "2c", 0, 0, 0.5], ["Sc", "4h", 0, 0.3372, 0.5], ["S", "4i", 0.2531, 0, 0.2534], ["S", "8j", 0.2472, 0.1668, 0.7421]], "relaxed_in": "r²SCAN", "starting_structure": "a guess, made by putting other elements into another crystal's structure, and relaxing or resizing it with learned potentials"}, "ground_state": {"method": "r²SCAN", "program": "dft", "energy_above_hull_meV_per_atom": 0, "magnetic_order": "none"}, "notes_on_the_results": {"notes": ["The plasma frequency is 4.53 eV at 5° from [101], 4.31 along b and 3.92 at 5° from [10−1], with a root mean square of 4.26. On their own k-mesh, these sums have 0.41 states per eV and atom at the Fermi level.", "The resistivity times λ is 14.4 × 10⁻¹⁶ Ω m² at 10° from [101], 16.3 along b and 19.1 at 11° from [10−1], with a harmonic mean of 16.4."]}, "run_times": {"this_property": ["r²SCAN single point with band energies, 7 runs (11 atoms, 6×6×6 k-mesh): from 12 s (bands at 282 k-points) to 54 s (bands at 1,957 k-points) on 16 vCPUs (Intel Xeon), summing to 3.0 min.", "BoltzTraP2, band interpolation and Boltzmann transport, 4 runs (11 atoms): from 3 s (4 bands, 107 irreducible k-points) to 22 s (5 bands, 1,957 irreducible k-points) on 4 vCPUs (AMD EPYC), summing to 35 s.", "Together these used 50 vCPU-minutes."]}}